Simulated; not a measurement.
{"property": "structure and energy of a dislocation's core", "host": "ZnS", "host_structure": "zinc-blende", "dislocation": "30° Shockley partial", "burgers_vector": "1/6⟨112⟩, 2.20 Å long", "line": "⟨110⟩", "glide_plane": "{111}", "form": "glide set, unreconstructed", "series": "The 30° Shockley partial by host and by form, and the dislocations of ZnS.", "cell": "A periodic cell of 288 atoms, 7.6 Å long along the line, has two straight dislocations of opposite sign, joined by a ribbon of intrinsic stacking fault. Each lies 18 Å from the nearest other, and the cell was strained to cancel its mean stress, except along the line. The two cores are chemically unlike, and can carry opposite charges, which shifts each one's electrostatic potential.", "method": "Plane-wave PAW DFT, at 0 K, with no vibrations or spin–orbit coupling. Every run has a cutoff of 330 eV (the middle of its fade, and below the program's default for many elements) and Gaussian smearing of 0.01 eV. r²SCAN relaxed the structures, at its own lattice. The values in HSE06 and a dielectric-dependent r²SCAN hybrid (18.4% exact exchange, which is 1/ε∞ in r²SCAN) are single points on those. Each supercell's energy follows the DFT code's search for lower electronic states, magnetic ones included. Forces are under 0.005 eV/Å on a 1×1×2 k-mesh that is shifted by a quarter step. The final energies and bands are on Γ-centred meshes, of 1×1×6 in r²SCAN, and 1×1×4 in HSE06 and the dielectric-dependent r²SCAN hybrid.", "search": "Classical potentials, fitted to other crystals of this sort or to this one, relaxed 693 starts from elasticity, some after heating. DFT relaxed 3 of their low or well-known forms. The learned potential PET-MAD then relaxed 320 random leaps from the lowest, and DFT relaxed 2 of its other forms. Only neutral, stoichiometric cells of this period were tried.", "definition": "Energies are for each Å of one dislocation, as the mean of the two. The excess is over the same atoms in the perfect crystal, and depends on this cell. The core's energy is that less the array's anisotropic elastic energy and the fault's, such that a lone dipole of width d along x has 2 E_core + 2 K ln(d/b) + γd. So it depends on the choice of b as the core's radius. The excess volume is the cell's over the crystal's for the same atoms, at the crystal's length along the line. Forms are compared by the core's energy, with r²SCAN's elastic and fault energies in every method.", "known_errors": "This kind of calculation missed its check against measurements. Only 4 of 11 HSE06 level depths were within a factor of 1.5 (median error 61%), and those of partials in CdTe, ZnSe and GaN, which charge each other in these cells, were 680–850% too deep. r²SCAN matched 9 of 11 imaged forms, no better than guessing, missing AlN's edge and GaN's mixed core. Two spacings in CdTe were 1% and 11% too wide. Energies and bond lengths are unchecked. For the lowest forms of 12 partials and Lomer dislocations, a cell with 1.8 times the atoms changed the core's energy by 0.005 eV/Å (2%) on average, and the array's HSE06 gap by 0.05 eV (5%). Split and metallic cores can change several times as much. In 19 random cases, twice as many leaps from another seed found a lower form twice, by up to 0.015 eV/Å (4%), and once missed the first search's, by 0.07 eV/Å (12%). In 58 tests of r²SCAN, PBEsol and RPBE on small cells, these settings gave forces within 0.5% of those at 600 eV with the default cores.", "excess_energy_eV_per_ang": {"r²SCAN": 0.346, "HSE06": 0.332, "dielectric-dependent r²SCAN hybrid": 0.352}, "in_r²SCAN": {"core_energy_eV_per_ang": 0.176, "elastic_energy_eV_per_ang": 0.162, "prefactor_K_eV_per_ang": 0.091, "fault_energy_mJ_per_m2": 12, "excess_volume_ang3_per_ang": 1.5, "crystal": {"lattice_ang": {"a": 5.39}, "stiffness_GPa": {"C11": 107, "C12": 64, "C44": 50}}}, "forms": {"energy_over_r²SCAN's_lowest_form_eV_per_ang": {"glide set, unreconstructed": {"r²SCAN": 0.0, "HSE06": 0.0, "dielectric-dependent r²SCAN hybrid": 0.0}, "S core: shuffle set, without the glide set's core column; Zn core: another bonding, which relaxed from the start 'shuffle set, without the glide set's core column'": {"r²SCAN": 0.384, "HSE06": 0.426, "dielectric-dependent r²SCAN hybrid": 0.437}}, "agreement": "No method puts another form more than 0.005 eV/Å below r²SCAN's lowest.", "starts_that_gave_no_form_of_their_own": {"glide set, with its core atoms paired along the line": "It became like the form: glide set, unreconstructed."}}, "Kohn_Sham_levels": {"about": "In eV above the perfect crystal's valence edge, as the potential at the atoms farthest from the cores places it, and at the mesh's k-points. They include the shifts from the array's strain and its fault. Where has_gap is false, bands overlap or are partly filled. bands has up to four filled and four empty ones that reach into the gap (in a magnetic cell each is one spin's), each as its lowest and highest level, its filling, and at its end nearest mid-gap its shares within 2.3 bonds of the Zn core and the S core (where an even spread gives 0.11).", "r²SCAN": {"crystal's_gap": 2.71, "highest_filled_level": 0.99, "lowest_empty_level": 2.47, "has_gap": true}, "HSE06": {"crystal's_gap": 3.38, "highest_filled_level": 1.05, "lowest_empty_level": 3.14, "has_gap": true, "bands": [[0.11, 0.22, 1.0, 0.0, 0.53], [0.11, 0.29, 1.0, 0.01, 0.57], [0.37, 0.51, 1.0, 0.0, 0.76], [0.44, 1.05, 1.0, 0.0, 0.97], [3.14, 4.0, 0.0, 0.93, 0.0], [3.16, 4.0, 0.0, 0.45, 0.02]]}, "dielectric-dependent r²SCAN hybrid": {"crystal's_gap": 3.95, "highest_filled_level": 1.06, "lowest_empty_level": 3.59, "has_gap": true}}, "structure_in_r²SCAN": {"about": "z is along the line, and y normal to {111}. The atoms nearest to a core are given as element, x, y and z in Å from its middle, and Löwdin charge in e (less the cell's mean). Atoms count as bonded within 1.2 times the crystal's bond, and like ones that share no unlike neighbour within 1.22 times their covalent radii's sum and 1.4 bonds (1.5 if both lack a neighbour). A core is named after the element of most of its oddly bonded atoms.", "cell_ang": [[20.49, -18.69, 0.95], [19.25, 18.69, -1.13], [0.0, 0.0, 7.62]], "Zn core": {"period_ang": 3.81, "in_7.62_ang_of_line": {"rings_of_3_4_5_or_7_atoms": {}, "atoms_without_their_four_usual_neighbours": {"Zn bonded to 3 S": 2}}, "shortest_and_longest_bonds_ang": {"Zn–S": [2.24, 2.41]}, "least_and_greatest_bond_angle_deg": [95, 126], "least_and_greatest_Voronoi_volume_percent_over_the_crystal's": [-2.2, 14.1], "atoms": ["Zn 0.05 0.14 1.50 1.16", "Zn 0.05 0.14 5.31 1.16", "S -1.87 -0.87 2.02 -1.19", "S -1.87 -0.87 5.83 -1.19", "S 1.98 -0.89 0.99 -1.20", "S 1.98 -0.89 4.81 -1.20", "S 0.05 2.38 5.35 -1.20", "S 0.05 2.38 1.53 -1.20", "Zn -3.05 -0.05 0.08 1.19", "Zn -3.05 -0.05 3.89 1.19", "Zn 3.15 -0.06 6.73 1.20", "Zn 3.15 -0.06 2.92 1.20", "Zn -1.08 3.15 3.45 1.20", "Zn -1.08 3.15 7.26 1.20", "Zn -1.63 -3.24 2.28 1.20", "Zn -1.63 -3.24 6.09 1.20", "Zn 1.79 -3.27 4.54 1.20", "Zn 1.79 -3.27 0.73 1.20", "Zn 2.27 3.11 1.30 1.20", "Zn 2.27 3.11 5.11 1.20", "S -3.19 2.26 3.65 -1.20", "S -3.19 2.26 7.47 -1.20", "S -0.45 -3.94 0.41 -1.19", "S -0.45 -3.94 4.22 -1.19", "S 3.28 2.25 3.19 -1.20", "S 3.28 2.25 7.00 -1.20"]}, "S core": {"period_ang": 3.81, "in_7.62_ang_of_line": {"rings_of_3_4_5_or_7_atoms": {}, "atoms_without_their_four_usual_neighbours": {"S bonded to 3 Zn": 2}}, "shortest_and_longest_bonds_ang": {"Zn–S": [2.24, 2.51]}, "least_and_greatest_bond_angle_deg": [86, 135], "least_and_greatest_Voronoi_volume_percent_over_the_crystal's": [-2.3, 10.2], "atoms": ["S 0.32 -0.24 3.70 -1.21", "S 0.32 -0.24 7.51 -1.21", "Zn -1.48 0.61 0.96 1.20", "Zn -1.48 0.61 4.77 1.20", "Zn 2.38 0.63 3.79 1.20", "Zn 2.38 0.63 7.60 1.20", "Zn 0.42 -2.43 4.20 1.20", "Zn 0.42 -2.43 0.39 1.20", "S -2.78 -0.09 6.56 -1.19", "S -2.78 -0.09 2.75 -1.19", "S -1.29 2.97 1.22 -1.19", "S -1.29 2.97 5.03 -1.19", "S 3.56 -0.11 1.89 -1.19", "S 3.56 -0.11 5.70 -1.19", "S 1.51 -3.28 2.26 -1.20", "S 1.51 -3.28 6.07 -1.20", "S 2.15 2.97 7.22 -1.19", "S 2.15 2.97 3.41 -1.19", "S -1.77 -3.24 4.45 -1.21", "S -1.77 -3.24 0.64 -1.21", "Zn -2.82 -2.39 6.38 1.20", "Zn -2.82 -2.39 2.56 1.20", "Zn 0.96 3.67 5.28 1.20", "Zn 0.96 3.67 1.47 1.20", "Zn 3.65 -2.43 2.07 1.20", "Zn 3.65 -2.43 5.88 1.20"]}}, "run_times": ["r²SCAN relaxations of a clean dipole's atoms and cell, in the DFT code, 4 runs (284 to 288 atoms): 592 to 923 s each on 16 vCPUs (AMD EPYC).", "r²SCAN single point of a clean dipole, with a search for lower electronic states, in the DFT code (288 atoms): 23 s on one H100.", "HSE06 single point of a clean dipole, with a search for lower electronic states, in the DFT code (288 atoms): 44 s on one H100.", "dielectric-dependent r²SCAN hybrid single point of a clean dipole, with a search for lower electronic states, in the DFT code (288 atoms): 65 s on one H200.", "r²SCAN relaxations of the stacking fault alone, in the DFT code (12 atoms): 56 s on 8 vCPUs (AMD EPYC).", "a search for other forms of the cores, with the learned potential PET-MAD, 2 runs (284 to 288 atoms): 390 to 683 s each on 16 vCPUs (AMD EPYC, Intel Xeon).", "r²SCAN single point of the perfect supercell, with a search for lower electronic states, in the DFT code (288 atoms): 19 s on one H100.", "HSE06 single point of the perfect supercell, with a search for lower electronic states, in the DFT code (288 atoms): 36 s on one H200.", "dielectric-dependent r²SCAN hybrid single point of the perfect supercell, with a search for lower electronic states, in the DFT code (288 atoms): 47 s on one H200."]}